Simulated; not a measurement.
{"formula": "Cm5O4(SeO3)2Br3", "space_group": "C2/m", "property": "magnetic ground state among collinear orders", "method": {"name": "r²SCAN", "program": "dft", "known_error": "On compounds of Ce, Yb and the actinides in our tests, it told rightly whether a magnet has a net moment or is an antiferromagnet in 29 of 41, and gave moments to 30 of 43 that have no magnetic order."}, "notes": ["The moments are spins alone, and a site's is that within a sphere whose radius is about 0.4 of its atom's shortest bond.", "A label such as Cm1 counts that element's sites, in the structure's order.", "The values with spin–orbit coupling rest on a further run, with no atom moved and the spins started along c. All the others leave it out.", "Nearly all the compounds of Cm from which the hull is built are copies of like elements' compounds, so a missing competing phase is likelier than usual.", "The gap in r²SCAN is typically 20 to 30% too narrow, by our tests.", "With spin–orbit coupling a gap in r²SCAN is usually too narrow, so it needn't be nearer the real one than the gap without."], "caution": "Some of these results are doubtful; see the notes after them.", "values": {"magnetic_order": "antiferromagnetic", "kind_of_order_is_decided_in_this_method": false, "net_moment_μB_per_formula_unit": 0.0, "site_moments_μB": {"Cm1": [6.46, -6.46], "Cm2": [6.35, -6.35], "Cm3": [6.35, -6.35]}, "with_spin_orbit": {"sizes_of_spin_moments_μB": {"Cm": {"from": 6.17, "to": 6.28}}}, "without_it_on_the_same_k_points": {"sizes_of_spin_moments_μB": {"Cm": {"from": 6.35, "to": 6.46}}}, "list_of_orders": [{"order": "the ground state's order (spins opposed in all of the Cm2–Cm2 pairs at 3.65 Å, none of the Cm2–Cm3 pairs at 3.72 Å and all of the Cm3–Cm3 pairs at 6.19 Å)", "energy_meV_per_magnetic_atom": -16.1}, {"order": "spins opposed in all of the Cm2–Cm2 pairs at 3.65 Å, none of the Cm2–Cm3 pairs at 3.72 Å and none of the Cm3–Cm3 pairs at 6.19 Å", "energy_meV_per_magnetic_atom": -16.0}, {"order": "spins opposed in all of the Cm2–Cm2 pairs at 3.65 Å, half of the Cm2–Cm3 pairs at 3.72 Å and none of the Cm3–Cm3 pairs at 6.19 Å", "energy_meV_per_magnetic_atom": -15.9}, {"order": "parallel spins", "energy_meV_per_magnetic_atom": 0}]}, "structure": {"cell": {"a": 12.686, "b": 5.569, "c": 10.213, "beta": 92.23}, "sites": [["Cm", "2a", 0, 0, 0], ["Cm", "4i", 0.2931, 0, 0.1044], ["Cm", "4i", 0.3892, 0, 0.7649], ["Se", "4i", 0.0809, 0, 0.6954], ["Br", "2d", 0, 0.5, 0.5], ["Br", "4i", 0.181, 0, 0.3649], ["O", "4i", 0.2088, 0, 0.7412], ["O", "8j", 0.0442, 0.2341, 0.7975], ["O", "8j", 0.1476, 0.2543, 0.059]], "relaxed_in": "r²SCAN", "starting_structure": "a guess, made by putting other elements into another crystal's structure, with its cell estimated from like compounds, by learned potentials and a fit to DFT's volumes"}, "ground_state": {"method": "r²SCAN", "program": "dft", "energy_above_hull_meV_per_atom": 0}, "notes_on_the_results": {"notes": ["By their coarse meshes of k-points, the list's energies can be several meV off.", "The magnetic order is undecided, since the lowest states are too close to rank with confidence. One of them has a net moment of 7.0 μB per formula unit, and the values are for another. Spins are opposed in all of the Cm2–Cm2 pairs at 3.65 Å and in none of the Cm2–Cm3 pairs at 3.72 Å. The pairs that Br bridges at over 140° are Cm–Br–Cm at 6.19 Å (180°), all opposed.", "This is the lowest state found from 30 collinear starts. The list's distances and energies, per Cm, are from rougher runs with fewer k-points, on the structure relaxed from parallel spins. With the full k-points, and relaxed only where that promised a gain, this state lies 16.1 meV per Cm below parallel spins. Relaxing this order promised next to no gain, so its structure is the one to which the parallel start relaxed. The gap depends on the order: in r²SCAN and on the same k-points, another state, with a net moment of 7.0 μB per formula unit, has a gap that is 0.16 eV narrower. The list leaves out further states, from −15.8 up.", "The ground state's band edges weren't searched for again with spin–orbit coupling, so its gap with that may be too wide."]}}